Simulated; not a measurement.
{"series": "Adsorption of HF on AlN(10-10)", "what_changes": "how the surface is ended", "about": "These values are gathered from the members' own records, and the series may have further members that aren't given here. A pair of members is compared in the methods that have both. The methods disagree on it if two put it in opposite orders, each by more than any stated margin, and it's otherwise too close to tell if one is within that margin. Signs are counted likewise. A percentage is null where the mean size is within the margin. Agreement between methods doesn't show that they're right.", "quantities": [{"quantity": "adsorption energy, in eV", "methods_and_checks": ["Plane-wave PAW DFT, with one adsorbate in a periodic slab's cell. A learned potential proposed the poses, r²SCAN+rVV10 relaxed the best, and the other functionals took its lowest structure, which they relaxed again on metals and left as it was elsewhere, so another form may be lower in them. Each value is for the lowest structure found in which the adsorbate stays whole, counted from the clean slab and the free adsorbate, and is negative for binding. A member that reacted in every start, or in effect in its lowest structure, is missing. Reactions weren't searched for and no barrier was calculated, so a member with no remark on a lower product may be only metastable too. Members can also differ in their cell, as each one's coverage shows, and unlike surfaces in their slab's thickness and in how fully they're ended."], "members": [{"member": "AlN(10-10), with one F on each top Al and one H on each top N", "note": "1.1 per nm²; hydrogen-bonded; its class is unchecked against measurements", "r²SCAN+rVV10": -0.56, "rev-vdW-DF2": -0.45, "RPBE-D3": -0.42, "HSE06-D3": -0.47, "ωB97M-V": -0.5}, {"member": "AlN(10-10), with one OH on each top Al and one H on each top N", "note": "1.1 per nm²; hydrogen-bonded; counted from a metastable form of the clean slab; its class is unchecked against measurements", "r²SCAN+rVV10": -0.8, "rev-vdW-DF2": -0.71, "RPBE-D3": -0.6, "HSE06-D3": -0.72, "ωB97M-V": -0.67}], "agreement": {"margin": 0.05, "all methods": {"on_each_member's_sign": {"agree": 2, "disagree": 0}, "on_each_pair's_order": {"agree": 1, "disagree": 0}}, "rev-vdW-DF2 against r²SCAN+rVV10": {"on_each_member's_sign": {"agree": 2, "disagree": 0}, "on_each_pair's_order": {"agree": 1, "disagree": 0}, "mean_difference": 0.1, "mean_absolute_difference_as_percent_of_the_mean_size": 14.7, "mean_absolute_difference_in_changes_between_members_as_percent_of_their_mean_size": 8.3}, "RPBE-D3 against r²SCAN+rVV10": {"on_each_member's_sign": {"agree": 2, "disagree": 0}, "on_each_pair's_order": {"agree": 1, "disagree": 0}, "mean_difference": 0.17, "mean_absolute_difference_as_percent_of_the_mean_size": 25.0, "mean_absolute_difference_in_changes_between_members_as_percent_of_their_mean_size": 25.0}, "HSE06-D3 against r²SCAN+rVV10": {"on_each_member's_sign": {"agree": 2, "disagree": 0}, "on_each_pair's_order": {"agree": 1, "disagree": 0}, "mean_difference": 0.085, "mean_absolute_difference_as_percent_of_the_mean_size": 12.5, "mean_absolute_difference_in_changes_between_members_as_percent_of_their_mean_size": 4.2}, "ωB97M-V against r²SCAN+rVV10": {"on_each_member's_sign": {"agree": 2, "disagree": 0}, "on_each_pair's_order": {"agree": 1, "disagree": 0}, "mean_difference": 0.095, "mean_absolute_difference_as_percent_of_the_mean_size": 14.0, "mean_absolute_difference_in_changes_between_members_as_percent_of_their_mean_size": 29.2}}}]}